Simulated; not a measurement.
{"title": "B dissolved in PtAl₂, between its sites and at its vacancies", "series": ["B in intermetallic compounds, at vacancies", "B in intermetallic compounds, between the sites", "Light impurities in PtAl₂, at Al vacancies", "Light impurities in PtAl₂, at Pt vacancies", "Light impurities in PtAl₂, between the sites"], "method": "Plane-wave PAW DFT in VASP 6.6.1, in a neutral periodic cell of the ideal crystal, of fixed size, with no spin–orbit coupling. The supercells have no spin, though PBEsol tested the guest's main structures for a moment. The learned potentials PET-OMat-S 1.0 and PET-MAD-S 1.6 proposed structures and shaped the optimiser's steps, and give none of the values. r²SCAN relaxed them with quicker settings: a coarse 2×2×2 k-mesh, a smearing of 0.2 eV, a cutoff of 400 eV, and softer PAW datasets, some with fewer semicore shells. Those also gave the guest's force constants, by central differences with the host held still. Its final energies are single points at 500 eV, with the recommended or harder datasets, on a 5×5×5 mesh in the coarse mesh's density (Harris's energy), extrapolated from a smearing of 0.1 eV to none. For those each structure was given any symmetry that it had within 0.1 Å, and stretched to those datasets' lattice, which was relaxed at 800 eV. r²SCAN+rVV10, PBEsol and RPBE gave single points at those structures on the coarse mesh, stretched to each one's own lattice (for r²SCAN+rVV10 only to first order, by the pressure), and take r²SCAN's correction for the mesh and its force constants. Each relaxed its own gases and elements.", "search": "Each potential relaxed the guest from starts all over the crystal and within 2.8 Å of each vacancy, and shook the lowest forms. Forms with a neighbour of another element in the vacancy, and the guest at that neighbour's site, were also sought. r²SCAN screened the unlike low ones by single points, and relaxed the likeliest. A lower form can be missed, and the guest meets no other defect or guest. Twenty random cases were searched again, harder and from another seed but with the same potentials. They gave no lower interstitial, and one trap that was 0.04 eV lower. ", "definitions": "A solution energy is that of putting one guest atom in the crystal, in the lowest form found, and is positive where that costs energy. It's static unless it has the zero-point energies, of the guest and the gas alone. At a vacancy the guest may take the empty site or lie beside it, and the removed atom joins its own pure element (face-centred cubic Al; face-centred cubic Pt), so those energies are lower in a crystal that is poor in that element, and the sites are not for one equilibrium. A binding energy is that gained when an interstitial guest meets a vacancy that is already there. A solubility is the guests per host atom in equilibrium with 1 bar of each named gas, for an ideal gas and guests that don't meet. Above about −2 it only says how far the guest's activity must fall for the solution to be dilute, and any compound that the guest forms with the host would cap it. Values at a temperature count the guest's own harmonic vibrations and its equivalent places, but not the host's vibrations, expansion, melting or changes of phase, which can be worth a decade or two. A relaxation volume is the defect's swelling of the crystal at a fixed shape: the rise in the cell's pressure times its volume, over the bulk modulus for an even scaling of the perfect crystal. A free crystal's can differ much where the crystal is anisotropic or its atoms shift under pressure, and a small one even in sign. The strain energy is roughly what the even swelling would release, and hasn't been taken off.", "known_errors": "We found no sound measurement for this sort of guest and host, so these values are unchecked. In tests, a still finer mesh moved solution and binding energies by up to 0.07 eV (6%) in eight cases, harder datasets at 600 eV by up to 0.04 eV (1%) in six, and a self-consistent density moved five solution energies by up to 0.03 eV (1%). Seventeen metals' vacancies were within 3% of a second program's. The fine mesh's own correction can be 0.6 eV (20 to 60%), so the other methods, which borrow it, aren't wholly independent. The cell's size wasn't tested. Relaxation volumes come from the coarse mesh, and were up to 12% off for five interstitials, and probably about 20% for copper's vacancy, though one doubtful test gave 50%.", "doubts": ["Some of these results are doubtful; see the notes after them."], "host": {"name": "PtAl₂", "structure": "fluorite", "space_group": "Fm-3m (225)", "r²SCAN lattice constants, Å": [5.902, 5.902, 5.902], "r²SCAN bulk modulus, under a uniform stretch with no relaxation, GPa": 143, "supercell": "96 sites, about 12 Å or more from their images", "formation energy, eV per atom": {"r²SCAN": -0.98, "r²SCAN+rVV10": -0.95, "PBEsol": -0.87, "RPBE": -0.89}, "r²SCAN mean Bader charges, e": {"Pt": -3.83, "Al": 1.91}}, "forms": {"as an interstitial": {"solution energy, eV": {"from α-rhombohedral B": {"static": {"r²SCAN": 1.47, "r²SCAN+rVV10": 1.36, "PBEsol": 1.28, "RPBE": 1.5}}, "from B₂H₆, leaving H₂": {"static": {"r²SCAN": 1.59, "r²SCAN+rVV10": 1.39, "PBEsol": 1.34, "RPBE": 1.64}, "with zero-point energies": {"r²SCAN": 1.22, "r²SCAN+rVV10": 1.02, "PBEsol": 0.97, "RPBE": 1.28}}}, "agreement": "r²SCAN, r²SCAN+rVV10, PBEsol and RPBE put the static solution energy from α-rhombohedral B from 1.28 to 1.50 eV, a spread of 15% of r²SCAN's value.", "log₁₀ of the solubility in this form": {"under B₂H₆ and H₂": {"100 °C": {"r²SCAN": -12.6, "r²SCAN+rVV10": -9.9, "PBEsol": -9.3, "RPBE": -13.4}, "400 °C": {"r²SCAN": -4.3, "r²SCAN+rVV10": -2.8, "PBEsol": -2.5, "RPBE": -4.8}, "800 °C": {"r²SCAN": -0.4, "r²SCAN+rVV10": 0.6, "PBEsol": 0.8, "RPBE": -0.7}}}, "r²SCAN's lowest form": {"form": "The guest is on a site of Pt, 0.22 Å from its centre. An atom of Pt (3.3 Å from the guest) lies off the sites, or shares one.", "guest's nearest atoms' distances, Å": {"Al": [2.34, 2.34, 2.34, 2.34, 2.51, 2.51, 2.51, 2.51]}, "guest's Bader charge, e": -3.01, "guest's Bader volume, Å³": 24.3, "quanta of the guest's vibrations, meV": [45, 46, 46], "relaxation volume, Å³": -5.4, "strain energy of the fixed cell, eV": 0.01, "atoms around the guest (x y z from it, Å)": "Al 1.40 -1.25 1.40; Al -1.40 -1.25 1.40; Al 1.40 -1.25 -1.40; Al -1.40 -1.25 -1.40; Al 1.41 1.52 1.41; Al -1.41 1.52 1.41; Al 1.41 1.52 -1.41; Al -1.41 1.52 -1.41; Pt 0.00 3.26 0.00"}}, "at the Al vacancy": {"lone vacancy's formation energy, eV": {"r²SCAN": 2.42, "r²SCAN+rVV10": 2.49, "PBEsol": 2.45, "RPBE": 2.06}, "solution energy, with the making of the vacancy, eV": {"from α-rhombohedral B": {"static": {"r²SCAN": 2.82, "r²SCAN+rVV10": 2.81, "PBEsol": 2.73, "RPBE": 2.64}}, "from B₂H₆, leaving H₂": {"static": {"r²SCAN": 2.95, "r²SCAN+rVV10": 2.84, "PBEsol": 2.79, "RPBE": 2.78}, "with zero-point energies": {"r²SCAN": 2.57, "r²SCAN+rVV10": 2.46, "PBEsol": 2.41, "RPBE": 2.41}}}, "binding energy, eV": {"static": {"r²SCAN": 1.06, "r²SCAN+rVV10": 1.04, "PBEsol": 1.0, "RPBE": 0.91}, "with zero-point energies": {"r²SCAN": 1.07, "r²SCAN+rVV10": 1.04, "PBEsol": 1.01, "RPBE": 0.92}}, "agreement": "r²SCAN, r²SCAN+rVV10, PBEsol and RPBE put the static binding energy from 0.91 to 1.06 eV, a spread of 14% of r²SCAN's value.", "log₁₀ of the vacancies per host atom that would trap half of the guests": {"100 °C": {"r²SCAN": -14.8, "r²SCAN+rVV10": -14.5, "PBEsol": -14.0, "RPBE": -12.8}, "400 °C": {"r²SCAN": -8.4, "r²SCAN+rVV10": -8.2, "PBEsol": -8.0, "RPBE": -7.3}, "800 °C": {"r²SCAN": -5.4, "r²SCAN+rVV10": -5.3, "PBEsol": -5.1, "RPBE": -4.7}}, "in r²SCAN": {"form": "The guest lies 0.71 Å from the nearest site, which is one of Al. Site with no atom of its own within 0.7 Å: Al (0.7 Å from the guest).", "guest's nearest atoms' distances, Å": {"Pt": [2.21, 2.21, 2.21], "Al": [2.63, 2.63, 2.63]}, "guest's Bader charge, e": 0.12, "guest's Bader volume, Å³": 10.7, "quanta of the guest's vibrations, meV": [33, 46, 46], "relaxation volume, Å³": -6.6, "strain energy of the fixed cell, eV": 0.01, "atoms around the guest (x y z from it, Å)": "Pt 0.95 1.75 0.95; Pt -1.75 -0.95 0.95; Pt 0.95 -0.95 -1.75; Al -0.40 -2.57 -0.40; Al 2.57 0.40 -0.40; Al -0.40 0.40 2.57; Pt -1.91 1.91 -1.91; Al -0.44 3.37 -0.44; Al -3.37 0.44 -0.44; Al -0.44 0.44 -3.37"}}, "at the Pt vacancy": {"lone vacancy's formation energy, eV": {"r²SCAN": 3.88, "r²SCAN+rVV10": 3.85, "PBEsol": 3.54, "RPBE": 3.51}, "solution energy, with the making of the vacancy, eV": {"from α-rhombohedral B": {"static": {"r²SCAN": 2.73, "r²SCAN+rVV10": 2.64, "PBEsol": 2.58, "RPBE": 2.62}}, "from B₂H₆, leaving H₂": {"static": {"r²SCAN": 2.86, "r²SCAN+rVV10": 2.67, "PBEsol": 2.63, "RPBE": 2.75}, "with zero-point energies": {"r²SCAN": 2.49, "r²SCAN+rVV10": 2.3, "PBEsol": 2.27, "RPBE": 2.39}}}, "binding energy, eV": {"static": {"r²SCAN": 2.61, "r²SCAN+rVV10": 2.57, "PBEsol": 2.24, "RPBE": 2.4}, "with zero-point energies": {"r²SCAN": 2.61, "r²SCAN+rVV10": 2.57, "PBEsol": 2.24, "RPBE": 2.4}}, "agreement": "r²SCAN, r²SCAN+rVV10, PBEsol and RPBE put the static binding energy from 2.24 to 2.61 eV, a spread of 14% of r²SCAN's value.", "log₁₀ of the vacancies per host atom that would trap half of the guests": {"100 °C": {"r²SCAN": -35.0, "r²SCAN+rVV10": -34.4, "PBEsol": -30.0, "RPBE": -32.1}, "400 °C": {"r²SCAN": -19.3, "r²SCAN+rVV10": -18.9, "PBEsol": -16.5, "RPBE": -17.7}, "800 °C": {"r²SCAN": -12.0, "r²SCAN+rVV10": -11.8, "PBEsol": -10.2, "RPBE": -11.0}}, "in r²SCAN": {"form": "The guest is on a site of Pt, 0.0 Å from its centre.", "guest's nearest atoms' distances, Å": {"Al": [2.42, 2.42, 2.42, 2.42, 2.42, 2.42, 2.42, 2.42]}, "guest's Bader charge, e": -3.14, "guest's Bader volume, Å³": 25.4, "quanta of the guest's vibrations, meV": [45, 45, 45], "relaxation volume, Å³": -12.5, "strain energy of the fixed cell, eV": 0.04, "atoms around the guest (x y z from it, Å)": "Al -1.40 -1.40 -1.40; Al -1.40 1.40 -1.40; Al 1.40 -1.40 -1.40; Al 1.40 1.40 -1.40; Al -1.40 -1.40 1.40; Al -1.40 1.40 1.40; Al 1.40 -1.40 1.40; Al 1.40 1.40 1.40"}}}, "notes_on_the_results": {"doubts": ["In the lowest interstitial at least one of the host's atoms has left its own site, which may take a high barrier. The values assume that such an atom stays near, though it may go off altogether and leave the guest with a vacancy. By the quicker settings, the guest in the undisturbed crystal lies about 1.2 eV higher, and would have a higher solution energy, a stronger binding to vacancies and perhaps a lower barrier, by up to that much."]}, "run_times": ["a perfect crystal, relaxed in r²SCAN in VASP, 5 runs (1 to 12 atoms): 50 to 417 s each on 32 vCPUs (AMD EPYC, Intel Xeon).", "a perfect crystal, relaxed in PBEsol in VASP, 4 runs (1 to 12 atoms): 27 to 209 s each on 32 vCPUs (AMD EPYC, Intel Xeon).", "a perfect crystal, relaxed in RPBE in VASP, 4 runs (1 to 12 atoms): 27 to 324 s each on 32 vCPUs (AMD EPYC).", "a perfect crystal, relaxed in r²SCAN+rVV10 in VASP, 4 runs (1 to 12 atoms): 52 to 400 s each on 32 vCPUs (AMD EPYC, Intel Xeon).", "a reference gas, relaxed in r²SCAN in VASP, with its vibrations, 2 runs (2 to 8 atoms): 197 to 926 s each on 16 vCPUs (AMD EPYC).", "a reference gas, relaxed in PBEsol in VASP, with its vibrations, 2 runs (2 to 8 atoms): 195 to 347 s each on 16 vCPUs (AMD EPYC).", "a reference gas, relaxed in RPBE in VASP, with its vibrations, 2 runs (2 to 8 atoms): 90 to 338 s each on 16 vCPUs (AMD EPYC).", "a reference gas, relaxed in r²SCAN+rVV10 in VASP, with its vibrations, 2 runs (2 to 8 atoms): 550 to 2,376 s each on 16 vCPUs (AMD EPYC).", "single points in r²SCAN and r²SCAN+rVV10 in VASP, with Bader charges by critic2, and r²SCAN's levels on the fine mesh, 11 runs (95 to 97 atoms): 759 to 3,395 s each on 32 vCPUs (AMD EPYC, Intel Xeon).", "a PBEsol single point in VASP, on the coarse mesh, 11 runs (95 to 97 atoms): 220 to 416 s each on 16 vCPUs (AMD EPYC, Intel Xeon).", "a RPBE single point in VASP, on the coarse mesh, 11 runs (95 to 97 atoms): 268 to 459 s each on 16 vCPUs (AMD EPYC, Intel Xeon).", "a search for forms and paths with the learned potential PET-OMat-S 1.0, which only proposes structures (97 atoms): 816 s on 8 vCPUs (Intel Xeon).", "a search for forms and paths with the learned potential PET-MAD-S 1.6, which only proposes structures (97 atoms): 1,236 s on 8 vCPUs (AMD EPYC).", "the choice of the next runs, with any further paths from the learned potential PET-OMat-S 1.0, 12 runs: 3 to 57 s each on 4 vCPUs (AMD EPYC, Intel Xeon).", "a r²SCAN single point in VASP, to screen a proposed structure, 39 runs (96 to 97 atoms): 183 to 504 s each on 16 vCPUs (AMD EPYC, Intel Xeon).", "a r²SCAN relaxation in VASP, with the guest's force constants, 5 runs (96 to 97 atoms): 750 to 2,666 s each on 32 vCPUs (AMD EPYC).", "a r²SCAN search for a saddle in VASP, with the guest's force constants and a descent to its ends, 8 runs (97 atoms): 879 to 5,981 s each on 32 vCPUs (AMD EPYC, Intel Xeon).", "a r²SCAN search for a saddle in VASP, from an elastic band, with the guest's force constants and a descent to its ends (97 atoms): 9,556 s on 32 vCPUs (AMD EPYC).", "PBEsol single points in VASP, with and without spin, 4 runs (96 to 97 atoms): 604 to 659 s each on 16 vCPUs (AMD EPYC, Intel Xeon).", "a search for single sites' forms with the learned potential PET-MAD-S 1.6, which only proposes structures, 2 runs (95 atoms): 492 to 500 s each on 4 vCPUs (AMD EPYC).", "a search for single sites' forms with the learned potential PET-OMat-S 1.0, which only proposes structures, 2 runs (95 atoms): 286 to 369 s each on 4 vCPUs (AMD EPYC).", "a r²SCAN relaxation in VASP, 2 runs (95 atoms): 400 to 449 s each on 32 vCPUs (AMD EPYC).", "a search for the guest's forms at a vacancy with the learned potential PET-OMat-S 1.0, which only proposes structures, 4 runs (96 atoms): 129 to 204 s each on 8 vCPUs (AMD EPYC).", "a search for the guest's forms at a vacancy with the learned potential PET-MAD-S 1.6, which only proposes structures, 2 runs (96 atoms): 164 to 208 s each on 8 vCPUs (AMD EPYC)."]}